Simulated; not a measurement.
{"series": "Adsorption of NHx on hydroxylated monoclinic HfO₂(-111), with 2.3 terminal OH, 2.3 bridging OH and 2.3 H₂O per nm²", "what_changes": "the number of H", "about": "These values are gathered from the members' own records, and the series may have further members that aren't given here. A pair of members is compared in the methods that have both. The methods disagree on it if two put it in opposite orders, each by more than any stated margin, and it's otherwise too close to tell if one is within that margin. Signs are counted likewise. A percentage is null where the mean size is within the margin. Agreement between methods doesn't show that they're right.", "quantities": [{"quantity": "adsorption energy, in eV", "methods_and_checks": ["Plane-wave PAW DFT, with one adsorbate in a periodic slab's cell. A learned potential proposed the poses, r²SCAN+rVV10 relaxed the best, and the other functionals took its lowest structure, which they relaxed again on metals and left as it was elsewhere, so another form may be lower in them. Each value is for the lowest structure found in which the adsorbate stays whole, counted from the clean slab and the free adsorbate, and is negative for binding. A member that reacted in every start, or in effect in its lowest structure, is missing. Reactions weren't searched for and no barrier was calculated, so a member with no remark on a lower product may be only metastable too. Members can also differ in their cell, as each one's coverage shows, and unlike surfaces in their slab's thickness and in how fully they're ended."], "members": [{"member": "N", "note": "0.8 per nm²; N bonded to the surface's Hf at 2.18 Å, with 2 Hf–O bonds of the slab opened, reaching below the outermost atoms; the search also met a lower product of a reaction, at -1.92 eV in r²SCAN+rVV10; its class is unchecked against measurements", "r²SCAN+rVV10": -1.52, "rev-vdW-DF2": -1.86, "RPBE-D3": -1.67, "HSE06-D3": -1.58, "ωB97M-V": -1.37}, {"member": "NH2", "note": "0.8 per nm²; N bonded to the surface's Hf at 2.28 Å; its class is unchecked against measurements", "r²SCAN+rVV10": -1.08, "rev-vdW-DF2": -1.06, "RPBE-D3": -0.93, "HSE06-D3": -0.94, "ωB97M-V": -0.93}, {"member": "NH3", "note": "0.8 per nm²; N bonded to the surface's Hf at 2.37 Å; its class is unchecked against measurements", "r²SCAN+rVV10": -1.2, "rev-vdW-DF2": -1.05, "RPBE-D3": -1.0, "HSE06-D3": -1.15, "ωB97M-V": -1.18}], "agreement": {"margin": 0.05, "all methods": {"on_each_member's_sign": {"agree": 3, "disagree": 0}, "on_each_pair's_order": {"agree": 2, "disagree": 0, "too_close_to_tell": 1}}, "rev-vdW-DF2 against r²SCAN+rVV10": {"on_each_member's_sign": {"agree": 3, "disagree": 0}, "on_each_pair's_order": {"agree": 2, "disagree": 0, "too_close_to_tell": 1}, "mean_difference": -0.0567, "mean_absolute_difference_as_percent_of_the_mean_size": 13.4, "mean_absolute_difference_in_changes_between_members_as_percent_of_their_mean_size": 111.4}, "RPBE-D3 against r²SCAN+rVV10": {"on_each_member's_sign": {"agree": 3, "disagree": 0}, "on_each_pair's_order": {"agree": 3, "disagree": 0}, "mean_difference": 0.0667, "mean_absolute_difference_as_percent_of_the_mean_size": 13.2, "mean_absolute_difference_in_changes_between_members_as_percent_of_their_mean_size": 79.5}, "HSE06-D3 against r²SCAN+rVV10": {"on_each_member's_sign": {"agree": 3, "disagree": 0}, "on_each_pair's_order": {"agree": 3, "disagree": 0}, "mean_difference": 0.0433, "mean_absolute_difference_as_percent_of_the_mean_size": 6.6, "mean_absolute_difference_in_changes_between_members_as_percent_of_their_mean_size": 45.5}, "ωB97M-V against r²SCAN+rVV10": {"on_each_member's_sign": {"agree": 3, "disagree": 0}, "on_each_pair's_order": {"agree": 3, "disagree": 0}, "mean_difference": 0.107, "mean_absolute_difference_as_percent_of_the_mean_size": 8.4, "mean_absolute_difference_in_changes_between_members_as_percent_of_their_mean_size": 29.5}}}]}